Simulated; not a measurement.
{"series": "Local modes of an interstitial atom in zircon, ZrSiO₄", "what_changes": "the atom, with its charge", "about": "These values are gathered from the members' own records, and the series may have further members that aren't given here. A pair of members is compared in the methods that have both. The methods disagree on it if two put it in opposite orders, each by more than any stated margin, and it's otherwise too close to tell if one is within that margin. Signs are counted likewise. A percentage is null where the mean size is within the margin. Agreement between methods doesn't show that they're right.", "quantities": [{"quantity": "the harmonic wavenumber of the highest local vibrational mode of the defect's light atoms and their neighbours, in cm⁻¹", "methods_and_checks": ["Plane-wave PAW DFT in VASP, by finite displacements, in cells of 64 to 224 sites. Each method relaxes the defect itself, on one fixed lattice. A mode counts as local only outside the host's phonon bands, so a defect with none may still vibrate faster than one whose mode lies in a gap between them. Another method's value is for the mode that is highest in r²SCAN, though it may not be that method's own highest. It's r²SCAN's value times their ratio, which may be from a smaller cell or fewer k-points. A small v is a vacancy. For modes of H, r²SCAN passed a check against 43 measured lines, mostly stretches, in Si, Ge, III–V and II–VI compounds and oxides. Taking the anharmonic fundamental where one is given, it was 3.3% off on average and 12% at worst, and its changes between defects in one host were 15% off, with the right sign in all 61 that were over 3%. Ten of those stretches have only a harmonic value, which was 5% too high on average. With the same anharmonic shifts, HSE06 was about 4% off (mostly too high), PBEsol 6% (mostly too low) and RPBE 3%."], "members": [{"member": "H_i(+1)", "note": "In r²SCAN it lies 189% above the host's phonon bands. The light atom with the largest share is H (94%), which is nearest to O at 1.00 Å and Zr at 2.56 Å.", "r²SCAN": 3194.0, "HSE06": 3284.0, "PBEsol": 2816.0, "RPBE": 3022.0}, {"member": "H_i(-1)", "note": "In r²SCAN it lies 95% above the host's phonon bands. The light atom with the largest share is H (97%), which is nearest to Si at 1.61 Å and Si at 1.61 Å.", "r²SCAN": 2148.0, "HSE06": 2156.0, "PBEsol": 2125.0, "RPBE": 2139.0}], "agreement": {"margin": 10.0, "all methods": {"on_each_member's_sign": {"agree": 2, "disagree": 0}, "on_each_pair's_order": {"agree": 1, "disagree": 0}}, "HSE06 against r²SCAN": {"on_each_member's_sign": {"agree": 2, "disagree": 0}, "on_each_pair's_order": {"agree": 1, "disagree": 0}, "mean_difference": 49.0, "mean_absolute_difference_as_percent_of_the_mean_size": 1.8, "mean_absolute_difference_in_changes_between_members_as_percent_of_their_mean_size": 7.8}, "PBEsol against r²SCAN": {"on_each_member's_sign": {"agree": 2, "disagree": 0}, "on_each_pair's_order": {"agree": 1, "disagree": 0}, "mean_difference": -200.0, "mean_absolute_difference_as_percent_of_the_mean_size": 7.5, "mean_absolute_difference_in_changes_between_members_as_percent_of_their_mean_size": 33.9}, "RPBE against r²SCAN": {"on_each_member's_sign": {"agree": 2, "disagree": 0}, "on_each_pair's_order": {"agree": 1, "disagree": 0}, "mean_difference": -90.5, "mean_absolute_difference_as_percent_of_the_mean_size": 3.4, "mean_absolute_difference_in_changes_between_members_as_percent_of_their_mean_size": 15.6}}}]}